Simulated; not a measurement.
{"series": "Adsorption of the methylchlorosilanes on bare monoclinic HfO₂(001), beyond DFT", "what_changes": "the number of Cl", "about": "These values are gathered from the members' own records, and the series may have further members that aren't given here. A pair of members is compared in the methods that have both. The methods disagree on it if two put it in opposite orders, each by more than any stated margin, and it's otherwise too close to tell if one is within that margin. Signs are counted likewise. A percentage is null where the mean size is within the margin. Agreement between methods doesn't show that they're right.", "quantities": [{"quantity": "adsorption energy, in eV", "methods_and_checks": ["Plane-wave PAW DFT, with one adsorbate in a periodic slab's cell. A learned potential proposed the poses, r²SCAN+rVV10 relaxed the best, and the other functionals took its lowest structure, which they relaxed again on metals and left as it was elsewhere, so another form may be lower in them. Each value is for the lowest structure found in which the adsorbate stays whole, counted from the clean slab and the free adsorbate, and is negative for binding. A member that reacted in every start, or in effect in its lowest structure, is missing. Reactions weren't searched for and no barrier was calculated, so a member with no remark on a lower product may be only metastable too. Members can also differ in their cell, as each one's coverage shows, and unlike surfaces in their slab's thickness and in how fully they're ended. The methods beyond DFT are single points on r²SCAN+rVV10's structures. The RPA takes the whole slab and PBEsol's orbitals, and rSE adds renormalised single excitations. A CCSD(T)-corrected value is RPA+rSE's on the slab, or failing that r²SCAN+rVV10's, plus CCSD(T)'s difference from it on a capped cluster."], "members": [{"member": "SiMe3Cl", "note": "0.9 per nm²; Cl bonded to the surface's Hf at 2.62 Å, with 1 Hf–O bond of the slab opened; counted from a metastable form of the clean slab; the search also met a lower product of a reaction, at -3.11 eV in r²SCAN+rVV10; in r²SCAN+rVV10 its class is unchecked against measurements; in RPA+rSE its class is unchecked against measurements", "RPA+rSE": -1.34, "RPA": -1.25, "r²SCAN+rVV10": -1.39, "rev-vdW-DF2": -1.12, "RPBE-D3": -0.99, "HSE06-D3": -1.56, "ωB97M-V": -1.38}, {"member": "SiCl4", "note": "0.9 per nm²; Cl bonded to the surface's Hf at 2.54 Å; counted from a metastable form of the clean slab; in r²SCAN+rVV10 its class is unchecked against measurements; its own record has a doubt; in RPA+rSE its class is unchecked against measurements. ", "RPA+rSE": -1.92, "RPA": -1.63, "r²SCAN+rVV10": -1.94, "rev-vdW-DF2": -1.48, "RPBE-D3": -0.99, "HSE06-D3": -2.21, "ωB97M-V": -2.09}], "agreement": {"margin": 0.05, "all methods": {"on_each_member's_sign": {"agree": 2, "disagree": 0}, "on_each_pair's_order": {"agree": 0, "disagree": 0, "too_close_to_tell": 1}}, "RPA against RPA+rSE": {"on_each_member's_sign": {"agree": 2, "disagree": 0}, "on_each_pair's_order": {"agree": 1, "disagree": 0}, "mean_difference": 0.19, "mean_absolute_difference_as_percent_of_the_mean_size": 11.7, "mean_absolute_difference_in_changes_between_members_as_percent_of_their_mean_size": 34.5}, "r²SCAN+rVV10 against RPA+rSE": {"on_each_member's_sign": {"agree": 2, "disagree": 0}, "on_each_pair's_order": {"agree": 1, "disagree": 0}, "mean_difference": -0.035, "mean_absolute_difference_as_percent_of_the_mean_size": 2.1, "mean_absolute_difference_in_changes_between_members_as_percent_of_their_mean_size": 5.2}, "rev-vdW-DF2 against RPA+rSE": {"on_each_member's_sign": {"agree": 2, "disagree": 0}, "on_each_pair's_order": {"agree": 1, "disagree": 0}, "mean_difference": 0.33, "mean_absolute_difference_as_percent_of_the_mean_size": 20.2, "mean_absolute_difference_in_changes_between_members_as_percent_of_their_mean_size": 37.9}, "RPBE-D3 against RPA+rSE": {"on_each_member's_sign": {"agree": 2, "disagree": 0}, "on_each_pair's_order": {"agree": 0, "disagree": 0, "too_close_to_tell": 1}, "mean_difference": 0.64, "mean_absolute_difference_as_percent_of_the_mean_size": 39.3, "mean_absolute_difference_in_changes_between_members_as_percent_of_their_mean_size": 100.0}, "HSE06-D3 against RPA+rSE": {"on_each_member's_sign": {"agree": 2, "disagree": 0}, "on_each_pair's_order": {"agree": 1, "disagree": 0}, "mean_difference": -0.255, "mean_absolute_difference_as_percent_of_the_mean_size": 15.6, "mean_absolute_difference_in_changes_between_members_as_percent_of_their_mean_size": 12.1}, "ωB97M-V against RPA+rSE": {"on_each_member's_sign": {"agree": 2, "disagree": 0}, "on_each_pair's_order": {"agree": 1, "disagree": 0}, "mean_difference": -0.105, "mean_absolute_difference_as_percent_of_the_mean_size": 6.4, "mean_absolute_difference_in_changes_between_members_as_percent_of_their_mean_size": 22.4}}}]}